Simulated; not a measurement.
{"formula": "Ag2CdO4", "space_group": "I4_1/a", "property": "infrared spectrum", "method": {"name": "r²SCAN, from the harmonic vibrations at Γ and the Born charges", "program": "dft", "known_error": "In our tests of r²SCAN on 200 measured infrared and Raman lines of 41 crystals, half of the frequencies were within 1.6% and nine in ten within 7%, soft ones worst, but no intensity was compared with a measurement."}, "notes": ["By symmetry, the optical modes are 3Ag + 4Bg + 4Eg, seen in Raman spectra alone; 6Au + 6Eu, seen in infrared spectra alone; and 6Bu, seen in neither.", "The lines are at their harmonic, transverse frequencies. Stability away from Γ wasn't calculated. Only some are described one by one, mostly the strongest. Intensities are areas, averaged over directions and for a mole of the formula as it's written. A relative one has the largest as 100, and is null where symmetry forbids the line. Brackets give the direction of the field that is absorbed. Only the main shares of the kinetic energy are given. A line with no motion named may still stretch bonds.", "The remaining notes are on the crystal's structure and ground state.", "The gap of an oxide of Zn, Cd, In or tetravalent Sn in r²SCAN is often half the real one."], "structure": {"origin_choice": 2, "cell": {"a": 5.874, "c": 10.032}, "sites": [["Ag", "8c", 0, 0, 0], ["Cd", "4b", 0, 0.25, 0.625], ["O", "16f", 0.1541, 0.0503, 0.8245]], "relaxed_in": "r²SCAN", "starting_structure": "a guess, made by putting other elements into another crystal's structure, and relaxing or resizing it with learned potentials"}, "values": {"infrared_active_lines": 12, "strongest_line_cm-1": 602, "its_intensity_km_per_mol": 1049, "total_intensity_km_per_mol": 2959, "highest_polar_longitudinal_frequency_cm-1": 648, "lines": [{"frequency_cm-1": 94, "symmetry": "Au (∥ c)", "relative_intensity": 6, "raman_active": false, "kinetic_energy": "Cd 69%, Ag 26%"}, {"frequency_cm-1": 126, "symmetry": "Eu (⊥ c)", "relative_intensity": 7, "raman_active": false, "kinetic_energy": "Cd 54%, Ag 45%"}, {"frequency_cm-1": 149, "symmetry": "Eu (⊥ c)", "relative_intensity": 5, "raman_active": false, "kinetic_energy": "Ag 77%"}, {"frequency_cm-1": 325, "symmetry": "Eu (⊥ c)", "relative_intensity": 17, "raman_active": false, "kinetic_energy": "O 94%"}, {"frequency_cm-1": 350, "symmetry": "Au (∥ c)", "relative_intensity": 4, "raman_active": false, "kinetic_energy": "O 89%"}, {"frequency_cm-1": 518, "symmetry": "Eu (⊥ c)", "relative_intensity": 62, "raman_active": false, "kinetic_energy": "O 77%, Ag 23%", "motion": "stretches Ag–O"}, {"frequency_cm-1": 542, "symmetry": "Au (∥ c)", "relative_intensity": 4, "raman_active": false, "kinetic_energy": "O 75%, Ag 25%", "motion": "stretches Ag–O"}, {"frequency_cm-1": 597, "symmetry": "Eu (⊥ c)", "relative_intensity": 75, "raman_active": false, "kinetic_energy": "O 85%", "motion": "stretches Ag–O"}, {"frequency_cm-1": 602, "symmetry": "Au (∥ c)", "relative_intensity": 100, "raman_active": false, "kinetic_energy": "O 84%, Ag 16%", "motion": "stretches Ag–O"}, {"frequency_cm-1": 612, "symmetry": "Bu", "relative_intensity": null, "raman_active": false, "kinetic_energy": "O 89%", "motion": "stretches Ag–O"}], "all_absorbing_lines_cm-1": [94, 126, 149, 154, 164, 211, 325, 350, 518, 542, 597, 602], "their_relative_intensities": [6, 7, 5, 0, 0, 3, 17, 4, 62, 4, 75, 100]}, "ground_state": {"method": "r²SCAN", "program": "dft", "energy_above_hull_meV_per_atom": 0, "magnetic_order": "none"}, "notes_on_the_results": {"notes": ["The Born charges, as means over directions and each element's atoms, are 2.01 for Ag, 2.72 for Cd and −1.68 for O."]}, "run_times": {"this_property": ["r²SCAN DFPT Γ-point phonons, permittivity and Born charges with their ground state (14 atoms, 128 k-points, 320-point k-mesh for the field's response in a reduced basis): 9.0 min on 16 vCPUs (AMD EPYC)."]}}